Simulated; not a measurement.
{"property": "how strain changes a point defect's energies", "host": "zinc-blende ZnSe", "formula": "ZnSe", "defect": "a vacancy of Zn paired with a vacancy of Zn", "symbol": "v_Zn–v_Zn", "method": "Plane-wave PAW DFT, in a supercell of 256 sites with one k-point away from Γ, Gaussian smearing of 0.01 eV and no symmetry, at 0 K and without vibrations, dispersion or spin–orbit coupling. Each charge starts from its own lowest site, structure and spin, which a search of many sites, rebonded shapes and random moves had found in r²SCAN and HSE06, without strain and with an older build. Other low shapes or spins were tried again here, and any that came lower was taken. HSE06 relaxed the atoms to 0.005 eV/Å without strain, and to 0.01 at each strain of the series. DD-r²SCAN and r²SCAN each moved the atoms again, without strain. Each method has its own lattice and elastic constants, and its cutoff's middle is 390 eV in HSE06, 450 eV in DD-r²SCAN and 450 eV in r²SCAN. DD-r²SCAN is a dielectric-dependent global hybrid on r²SCAN, whose 15.6% of exact exchange is the inverse of r²SCAN's optical permittivity. G₀W₀ gives only the slope of the host's gap, on r²SCAN's orbitals and lattice and among 6×6×6 k-points. Each relaxed cell was searched for lower electronic states, with an open shell's net spin held. A strained one starts from the unstrained structure and magnetic order, so another form may come lower under strain. Dipoles come from the stress less the perfect supercell's, averaged over the defect's own symmetry. Charged formation energies have Kumagai and Oba's correction, with r²SCAN's static permittivity and its slope in the strain. Their dipoles take the band edge's own slope, in place of the program's estimated offset.", "known_error": "Against measurements, and as a share of their mean size, HSE06 missed the volumes of 12 dopants in Si, Ge, GaAs and diamond by 20% on average, the pressure shifts of 16 levels in Si, Ge, GaAs and InP by 19%, and the traceless dipoles of 6 defects in Si and diamond by 26%, with every clear sign right. Most of those levels' shifts are largely the band's own. No other host was checked, and so no oxide or nitride.", "definitions": "Strain and stress are positive in tension. The conventional cell's a lies along x and its b in the plane of x and y, and tensors are listed as xx, yy, zz, yz, xz and xy. The elastic dipole is minus the formation energy's slope in the strain, with the atoms' chemical potentials fixed. The relaxation volume is that energy's slope in the pressure, where 1 Å³ is 6.24 meV/GPa. It's the crystal's change of volume at a fixed number of sites. An atom's listed neighbours are only its nearest, and may leave out bonds that are over about a tenth longer. So these volumes and the series leave out the new site that a vacancy's atom may take elsewhere, which its formation volume and enthalpy would include. A charged defect's values depend on where its electrons go, and have the Fermi level tied to the valence band's top unless they name the conduction band. Where a strain splits either edge, dipoles and slopes take its mean, while the series takes the highest valence state and the lowest conduction one. Under biaxial strain the crystal is a film on the named plane with a free face, and under uniaxial stress a bar along the named direction with free sides, both by linear elasticity. Slopes are for the printed orientation under each equivalent plane or direction. The series takes at each sign the one that lowers the energy most, as if the defect could turn. Each charge is oriented and turned by itself, so the difference of two charges' printed slopes needn't be a level's.", "notes": ["At the charge -3: In the search this pair lay above its separated parts at every Fermi level, so it isn't bound, and would last only while they can't move.", "At the charge -4: In the search this pair lay above its separated parts at every Fermi level, so it isn't bound, and would last only while they can't move.", "By the search it can also take the charge 0, at which it wasn't strained.", "In HSE06 the correction for the charge's images gives +9 Å³ of the relaxation volume of the charge -4, which is less sure for that."], "host_crystal": {"space_group": "F-43m", "a_b_c_Å": {"HSE06": [5.701, 5.701, 5.701], "DD-r²SCAN": [5.664, 5.664, 5.664], "r²SCAN": [5.667, 5.667, 5.667]}, "volume_per_atom_Å3": {"HSE06": 23.16, "DD-r²SCAN": 22.71, "r²SCAN": 22.74}, "bulk_modulus_GPa": {"HSE06": 62, "DD-r²SCAN": 67, "r²SCAN": 65}, "elastic_constants_in_HSE06_GPa": {"C11": 87, "C12": 50, "C44": 40}, "band_gap_eV": {"HSE06": 2.34, "DD-r²SCAN": 2.82, "r²SCAN": 1.88}, "gap_under_pressure_meV_per_GPa": {"HSE06": 72.1, "DD-r²SCAN": 69.9, "r²SCAN": 65.6, "G₀W₀": 77.5}, "dipole_to_add_per_unit_charge_for_the_conduction_band_in_HSE06_eV": [4.5, 4.5, 4.5, 0.0, 0.0, 0.0]}, "states": [{"charge": -2, "net_spin_μB": 0, "structure_in_HSE06": {"point_group_within_0.04_Å": "m", "in_words": "A site of Zn, which in the perfect crystal has 4 neighbours at a mean 2.47 Å, is empty, with 2 Se at 1.89 to 2.00 Å and 2 Se at 2.38 Å from its middle. A site of Zn, which in the perfect crystal has 4 neighbours at a mean 2.47 Å, is empty, with 3 Se at 2.29 to 2.33 Å and 1 Se at 3.23 Å from its middle. The host's other largest moves are Se by 0.85 Å, Se by 0.78 Å and Zn by 0.52 Å.", "nearest_atoms_Å": ["Se 1.49 0.60 0.60", "Se 1.56 2.30 2.30", "Se 1.33 -2.74 -2.74", "Se -1.36 -0.06 -2.74", "Se -1.36 -2.74 -0.06", "Se -1.40 2.78 0.05", "Se -1.40 0.05 2.78", "Zn -0.37 4.54 4.54"]}, "elastic_dipole_eV": {"HSE06": [-2.1, -6.3, -6.3, -3.0, -0.6, -0.6], "DD-r²SCAN": [-2.9, -7.3, -7.3, -3.4, -0.5, -0.5], "r²SCAN": [-3.3, -7.7, -7.7, -3.4, -0.5, -0.5]}, "relaxation_volume_Å3": {"HSE06": -12.6, "DD-r²SCAN": -14.0, "r²SCAN": -15.3}, "relaxation_volume_with_the_Fermi_level_at_the_conduction_band_Å3": {"HSE06": -35.7, "DD-r²SCAN": -36.4, "r²SCAN": -36.4}, "slopes_of_the_formation_energy": {"meV_per_%_of_biaxial_strain": {"(0 0 1), (0 1 0)": {"HSE06": 11, "DD-r²SCAN": 16, "r²SCAN": 20}, "(1 0 0)": {"HSE06": 102, "DD-r²SCAN": 112, "r²SCAN": 115}}, "meV_per_%_of_strain_under_uniaxial_stress": {"[1 1 0], [1 0 1]": {"HSE06": 11, "DD-r²SCAN": 13, "r²SCAN": 15}, "[1 -1 0], [1 0 -1]": {"HSE06": 0, "DD-r²SCAN": 3, "r²SCAN": 5}, "[0 1 1]": {"HSE06": 81, "DD-r²SCAN": 90, "r²SCAN": 91}, "[0 1 -1]": {"HSE06": 21, "DD-r²SCAN": 23, "r²SCAN": 25}}}}, {"charge": -3, "net_spin_μB": 1, "structure_in_HSE06": {"point_group_within_0.04_Å": "mm2", "in_words": "A site of Zn, which in the perfect crystal has 4 neighbours at a mean 2.47 Å, is empty, with 4 Se at 2.31 to 2.43 Å from its middle. A site of Zn, which in the perfect crystal has 4 neighbours at a mean 2.47 Å, is empty, with 4 Se at 2.31 to 2.42 Å from its middle. The largest moments, in μB, are 0.78 on Se.", "nearest_atoms_Å": ["Se 1.37 -2.74 -2.74", "Se 1.37 2.74 2.74", "Se -1.36 2.76 0.05", "Se -1.36 -0.05 -2.76", "Se -1.36 0.05 2.76", "Se -1.36 -2.76 -0.05", "Se 1.34 -0.01 -0.01"]}, "elastic_dipole_eV": {"HSE06": [-6.5, -7.3, -7.3, -1.8, 0.0, 0.0], "DD-r²SCAN": [-7.5, -8.3, -8.3, -1.9, 0.0, 0.0], "r²SCAN": [-8.0, -8.9, -8.9, -2.0, 0.0, 0.0]}, "relaxation_volume_Å3": {"HSE06": -18.1, "DD-r²SCAN": -19.2, "r²SCAN": -21.2}, "relaxation_volume_with_the_Fermi_level_at_the_conduction_band_Å3": {"HSE06": -52.8, "DD-r²SCAN": -52.9, "r²SCAN": -52.7}, "slopes_of_the_formation_energy": {"meV_per_%_of_biaxial_strain": {"(0 0 1), (0 1 0)": {"HSE06": 54, "DD-r²SCAN": 60, "r²SCAN": 64}, "(1 0 0)": {"HSE06": 71, "DD-r²SCAN": 78, "r²SCAN": 85}}, "meV_per_%_of_strain_under_uniaxial_stress": {"[1 1 0], [1 -1 0], [1 0 -1], [1 0 1]": {"HSE06": 27, "DD-r²SCAN": 30, "r²SCAN": 32}, "[0 1 1]": {"HSE06": 53, "DD-r²SCAN": 58, "r²SCAN": 63}, "[0 1 -1]": {"HSE06": 18, "DD-r²SCAN": 21, "r²SCAN": 23}}}}, {"charge": -4, "net_spin_μB": 0, "structure_in_HSE06": {"point_group_within_0.04_Å": "mm2", "in_words": "A site of Zn, which in the perfect crystal has 4 neighbours at a mean 2.47 Å, is empty, with 4 Se at 2.32 to 2.39 Å from its middle. A second has the same distances.", "nearest_atoms_Å": ["Se -2.77 -1.34 2.77", "Se 2.77 -1.34 -2.77", "Se 0.06 1.36 -2.77", "Se 2.77 1.36 -0.06", "Se -2.77 1.36 0.06", "Se -0.06 1.36 2.77", "Se 0.00 -1.29 0.00"]}, "elastic_dipole_eV": {"HSE06": [-5.8, -5.2, -5.8, 0.0, 0.4, 0.0], "DD-r²SCAN": [-6.8, -6.2, -6.8, 0.0, 0.4, 0.0], "r²SCAN": [-7.4, -6.8, -7.4, 0.0, 0.4, 0.0]}, "relaxation_volume_Å3": {"HSE06": -14.4, "DD-r²SCAN": -15.8, "r²SCAN": -17.6}, "relaxation_volume_with_the_Fermi_level_at_the_conduction_band_Å3": {"HSE06": -60.6, "DD-r²SCAN": -60.6, "r²SCAN": -59.7}, "slopes_of_the_formation_energy": {"meV_per_%_of_biaxial_strain": {"(0 0 1), (1 0 0)": {"HSE06": 43, "DD-r²SCAN": 50, "r²SCAN": 55}, "(0 1 0)": {"HSE06": 57, "DD-r²SCAN": 63, "r²SCAN": 68}}, "meV_per_%_of_strain_under_uniaxial_stress": {"[1 1 0], [1 -1 0], [0 1 1], [0 1 -1]": {"HSE06": 22, "DD-r²SCAN": 25, "r²SCAN": 28}, "[1 0 -1]": {"HSE06": 33, "DD-r²SCAN": 36, "r²SCAN": 39}, "[1 0 1]": {"HSE06": 24, "DD-r²SCAN": 28, "r²SCAN": 30}}}}], "levels": [{"transition": "(-2/-3)", "above_the_valence_band_eV": {"HSE06": 1.61, "DD-r²SCAN": 1.54, "r²SCAN": 1.01}, "growth_of_its_distance_from_the_valence_band_meV_per_GPa": {"HSE06": -34, "DD-r²SCAN": -33, "r²SCAN": -36}, "growth_of_its_distance_from_the_conduction_band_meV_per_GPa": {"HSE06": 107, "DD-r²SCAN": 103, "r²SCAN": 102}}, {"transition": "(-3/-4)", "above_the_valence_band_eV": {"HSE06": 2.25, "DD-r²SCAN": 2.42, "r²SCAN": 1.85}, "growth_of_its_distance_from_the_valence_band_meV_per_GPa": {"HSE06": 23, "DD-r²SCAN": 21, "r²SCAN": 22}, "growth_of_its_distance_from_the_conduction_band_meV_per_GPa": {"HSE06": 49, "DD-r²SCAN": 49, "r²SCAN": 44}}], "agreement_of_the_methods": "Each of the defect's volumes and slopes has 3 methods. Of the 25 that aren't close to zero, they agree on every sign, and their range is a median 16% of the largest size. They agree on the order of the charges' volumes.", "series_in_HSE06": {"hydrostatic_pressure": {"volume_change_%": [-1.5, 0.0, 1.5], "pressure_GPa": [0.97, 0.0, -0.9], "band_gap_eV": [2.405, 2.338, 2.271], "charge_-2": {"change_in_formation_energy_meV": [-93, 0, 61], "mean_distance_from_an_empty_site_of_Zn_to_its_neighbours_Å": [2.318, 2.354, 2.393]}, "charge_-3": {"change_in_formation_energy_meV": [-127, 0, 94], "mean_distance_from_an_empty_site_of_Zn_to_its_neighbours_Å": [2.317, 2.357, 2.397]}, "charge_-4": {"change_in_formation_energy_meV": [-108, 0, 74], "mean_distance_from_an_empty_site_of_Zn_to_its_neighbours_Å": [2.314, 2.352, 2.393]}, "(-2/-3)_above_the_valence_band_eV": [1.576, 1.609, 1.641], "(-3/-4)_above_the_valence_band_eV": [2.27, 2.251, 2.232]}, "biaxial_strain_on_(0 0 1)_unless_another_is_named": {"strain_%": [-2.0, -1.0, 0.0, 1.0, 2.0], "stress_GPa": [-1.68, -0.82, 0.0, 0.77, 1.49], "volume_change_per_unit_strain": 0.85, "band_gap_eV": [2.349, 2.346, 2.338, 2.247, 2.16], "rise_of_the_valence_top_beyond_its_mean_slope_meV": [60, 28, 0, 51, 98], "what_spin–orbit_coupling_would_add_to_that_rise_meV": [1, 0, 0, -23, -39], "charge_-2": {"plane": ["(1 0 0)", "(1 0 0)", null, "(0 0 1)", "(0 0 1)"], "change_in_formation_energy_meV": [-376, -173, 0, -99, -208], "mean_distance_from_an_empty_site_of_Zn_to_its_neighbours_Å": [2.325, 2.339, 2.354, 2.38, 2.404]}, "charge_-3": {"plane": ["(1 0 0)", "(1 0 0)", null, "(0 0 1)", "(0 0 1)"], "change_in_formation_energy_meV": [-377, -171, 0, -108, -224], "mean_distance_from_an_empty_site_of_Zn_to_its_neighbours_Å": [2.318, 2.337, 2.357, 2.381, 2.407]}, "charge_-4": {"plane": ["(0 1 0)", "(0 1 0)", null, "(0 0 1)", "(0 0 1)"], "change_in_formation_energy_meV": [-401, -184, 0, -170, -344], "mean_distance_from_an_empty_site_of_Zn_to_its_neighbours_Å": [2.316, 2.333, 2.352, 2.377, 2.403]}, "(-2/-3)_above_the_valence_band_eV": [1.608, 1.611, 1.609, 1.6, 1.593], "(-3/-4)_above_the_valence_band_eV": [2.227, 2.238, 2.251, 2.19, 2.131]}, "uniaxial_stress_along_[1 1 0]_unless_another_is_named": {"strain_%": [-1.0, 0.0, 1.0], "stress_GPa": [-0.81, 0.0, 0.78], "volume_change_per_unit_strain": 0.43, "band_gap_eV": [2.31, 2.338, 2.292], "rise_of_the_valence_top_beyond_its_mean_slope_meV": [45, 0, 26], "what_spin–orbit_coupling_would_add_to_that_rise_meV": [-20, 0, -5], "charge_-2": {"direction": ["[0 1 1]", null, "[1 -1 0]"], "change_in_formation_energy_meV": [-178, 0, -56], "mean_distance_from_an_empty_site_of_Zn_to_its_neighbours_Å": [2.349, 2.354, 2.365]}, "charge_-3": {"direction": ["[0 1 1]", null, "[0 1 -1]"], "change_in_formation_energy_meV": [-195, 0, -62], "mean_distance_from_an_empty_site_of_Zn_to_its_neighbours_Å": [2.346, 2.357, 2.368]}, "charge_-4": {"direction": ["[1 0 -1]", null, "[1 1 0]"], "change_in_formation_energy_meV": [-218, 0, -82], "mean_distance_from_an_empty_site_of_Zn_to_its_neighbours_Å": [2.343, 2.352, 2.366]}, "(-2/-3)_above_the_valence_band_eV": [1.592, 1.609, 1.603], "(-3/-4)_above_the_valence_band_eV": [2.228, 2.251, 2.231]}}, "run_times": ["r²SCAN relaxation and search for lower states of the perfect supercell, in the DFT code (256 atoms): 343 s on 32 vCPUs (Intel Xeon).", "r²SCAN relaxation, in the DFT code, 2 runs (254 atoms): 403 to 1,244 s each on 16 vCPUs (Intel Xeon 6975P-C).", "HSE06 relaxation and search for lower states of the perfect supercell, in the DFT code (256 atoms): 89 s on one H100.", "HSE06 relaxation and search for lower states, in the DFT code, 3 runs (254 atoms): 99 to 114 s each on one H100.", "HSE06 relaxations and searches for lower states under strain of the perfect supercell, in the DFT code, 9 runs (256 atoms): 170 to 339 s each on one H100.", "HSE06 relaxations and searches for lower states under strain, in the DFT code, 3 runs (254 atoms): 703 to 739 s each on one H100.", "r²SCAN relaxation, in the DFT code, 2 runs (254 atoms): 377 to 903 s each on 32 vCPUs (AMD EPYC 9755, Intel Xeon 6975P-C).", "DD-r²SCAN relaxation and search for lower states of the perfect supercell, in the DFT code (256 atoms): 132 s on one H100.", "DD-r²SCAN relaxation and search for lower states, in the DFT code, 3 runs (254 atoms): 142 to 148 s each on one H100.", "r²SCAN relaxation and search for lower states, in the DFT code, 3 runs (254 atoms): 614 to 922 s each on 32 vCPUs (AMD EPYC 9755)."]}